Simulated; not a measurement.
{"material": "P6₃/mmc CuS(0001) on P-4m2 InGaSb₂(112) [zincblende (110)]", "family": "metals on semiconductors and insulators", "design": {"substrate": "InGaSb2", "film": "CuS", "fit": 1}, "method": "One abrupt interface between two stoichiometric slabs in vacuum, at 0 K, with the film strained to the substrate. Indices are on the axes of each space group's standard setting. Each crystal was relaxed beforehand in r²SCAN+rVV10 in VASP. The learned potential PET-MAD ranked its faces and endings, and with D3 chose the arrangement, and but for magnetic metals and some other magnets set the film's thinning and inner displacements and each slab's far face, which DFT holds as they are. r²SCAN+rVV10 in our DFT code (PAW, 480 eV, dipole correction) relaxed up to 6 Å on each side of the interface, and the same atoms of each slab alone, for up to three pairs of endings. The values are those of the pair whose joined cell has the lowest energy in that DFT, once their unlike far faces are allowed for. The joined cells have the same atoms, and what one far face costs more than another is taken from single points of the same method, on slabs as wide as one repeat of the ending, which have those far faces, as the potential relaxed them, under the same top. Band edges are those of the unstrained bulk crystals in HSE06, plus any spin–orbit shift, lined up by the atoms' potentials in each slab's middle, and followed to the interface along any field there. The spin–orbit shifts of InGaSb₂ are HSE06's own, on that build. They're how far the whole zone's edges move, against the mean potential, when the coupling is turned on.", "check_against_measurements": {"summary": "The barriers were compared with published measurements on 249 pairs, whatever face was measured and with a pair's two barriers related by its measured gap, and were 0.45 eV off for electrons and 0.53 for holes (root mean square), with the largest misses on wide gaps. Their differences between two substrates under one metal beat predicting none, though for electrons only narrowly without the gaps of over 5 eV, but those between two metals on one substrate didn't: they were 0.44 eV off against 0.38, though 70% of those measured at 0.2 eV or more had the right sign. The works were compared with those of 62 pairs, mostly from liquid drops on ceramics or glass and then raised by 28% (the median by which the solid metals' calculated surface energies exceed their liquids' measured surface tensions), and were 0.76 J/m² too high on average, most of all on nitrides, SiC and diamond, and their differences were worse than predicting none (1.04 against 0.54 J/m²). The dipole is unchecked. Where two metals' barriers were calculated to differ by 0.65 eV or more, the measured difference was typically a third of that, so a ranking of metals is the calculation's, and may not hold in real contacts. The 25 electron barriers that were calculated at 0.6 eV or less, with 1.5 eV or more for holes, were 0.5 eV too low on average. About a fifth of the library was added after this comparison: most of its magnets, ordered alloys and semimetals, every crystal of over 24 atoms, and those with Pr, Nd or a noble gas. Eleven electron barriers with those metals, seven of them Cr's, were then 0.77 eV off, or 0.43 without Cr on BN, which was 2.2 eV too low. Three more were stopped unfinished.", "properties": {"electron barrier": {"bar": "missed, with an error in a change of substrate of 0.63 eV, against a bar of 0.40 and 1.31 for predicting no change", "least_change_taken_as_resolved": "0.65 eV"}, "hole barrier": {"bar": "missed, with an error in a change of substrate of 0.80 eV, against a bar of 0.40 and 1.71 for predicting no change", "least_change_taken_as_resolved": "0.8 eV"}}, "failed": {"a barrier's change between two metals on one substrate": "an error of 0.44 eV, against a bar of 0.40 and 0.38 for predicting no change", "work of separation": "an error in a change of 1.04 J/m², against a bar of 0.45 and 0.54 for predicting no change"}}, "known_limit": "Against measurements of liquid metals on crystals with a gap, this method's works of separation did worse than predicting no change. They are those of ideal, clean faces, and can be many times the measured ones, above all on diamond, SiC and nitrides.", "warnings": ["InGaSb₂ is a small ordered cell, which stands for a crystal whose mixed atoms are usually disordered. Its gap and band edges may differ from a random one's by a few tenths of an eV.", "Nothing tests how far the two crystals would react in time, or whether this interface could be grown. Other faces, endings or oxygen contents can give very different values."], "caution": "Some of these results are doubtful; see the notes after them.", "substrate": {"formula": "InGaSb2", "space_group": "P-4m2", "lattice_lengths_A": [4.445, 4.445, 6.388], "face": "(112)", "cells_in_the_ending": 1, "outer_planes_before_relaxing": "InGaSb₂, InGaSb₂ at 2.3 Å", "on_the_relaxed_bare_face": "each element's outermost atom lies at a depth of 0.0 Å for Sb, 0.8 Å for In and 0.9 Å for Ga", "hse06_gap_eV": 0.08, "r2scan_rvv10_gap_without_spin_orbit_coupling_eV": 0.06, "spin_orbit_coupling_included": true, "bare_ionisation_energy_eV": 4.46, "bare_electron_affinity_eV": 4.38}, "film": {"formula": "CuS", "space_group": "P6_3/mmc", "lattice_lengths_A": [3.755, 3.755, 16.253], "face": "(0001)", "cells_in_the_ending": 1, "outer_planes_before_relaxing": "CuS, Cu at 2.3 Å", "on_the_relaxed_bare_face": "each element's outermost atom lies at a depth of 0.0 Å for S and 1.2 Å for Cu", "note": "The lattice lengths are the unstrained crystal's, and the bare levels the strained film's.", "bare_work_function_eV": 5.59}, "fit": "10 cells of CuS(0001) on 2 of InGaSb₂(112), with [1-100] along [1-10], in 112.7 Å² and 200 atoms; the film is strained by −3.4% and −4.5% in the plane and +1.9% along its normal", "values": {"electron_barrier_eV": null, "hole_barrier_eV": null, "work_of_separation_J_per_m2": 0.53, "shortest_distance_across_A": 2.37, "interface_dipole_eV": null}, "standard_errors": {"electron_barrier_eV": null, "hole_barrier_eV": null, "interface_dipole_eV": null}, "definitions": {"electron_barrier_eV": "The substrate's conduction edge less the Fermi level.", "hole_barrier_eV": "The Fermi level less the substrate's valence edge.", "work_of_separation_J_per_m2": "The energy to part the interface into two relaxed slabs, with the film still strained.", "shortest_distance_across_A": "The shortest distance between an atom of the substrate and one of the film.", "interface_dipole_eV": "How far joining raises the film's levels against the substrate's, from where a common vacuum level puts them.", "standard_errors": "Rough allowances for tied endings, a field in a slab, charge in r²SCAN's bands or a semimetal's gap on the k-mesh. They aren't statistical, and leave out the method's own error."}, "search": ["the learned potential PET-MAD, with D3's dispersion, relaxed 32 placings of 2 pairs of endings, and has a work of separation of 0.62 J/m² for this one", "InGaSb₂ ends, before relaxing and in one cell of its face, in InGaSb₂, InGaSb₂ at 2.3 Å", "CuS ends, before relaxing and in one cell of its face, in CuS, Cu at 2.3 Å", "InGaSb₂'s indices are on its ordered cell's axes, and its (112) is the (110) face of its parent zincblende"], "other_endings": null, "bonding": "shortest distance across 2.37 Å (S–Ga, the film's atom first); contacts within 1.17 times their covalent radii and 0.7 Å of both atoms' shortest: S–Ga 1.8 per nm² at 2.37–2.38 Å, Cu–Sb 3.6 per nm² at 2.58–2.62 Å, Cu–In 1.8 per nm² at 2.89–2.93 Å", "structure": {"cell_A": [[6.286, 0.0, 0.0], [0.0, 17.924, 0.0], [0.0, 0.0, 50.4]], "symbols": "Sb In Ga Sb Sb In Ga Sb Sb In Ga Sb Sb In Ga Sb Sb In Ga Sb Sb In Ga Sb Sb In Ga Sb Sb In Ga Sb Sb In Ga Sb Sb In Ga Sb Sb In Ga Sb Sb In Ga Sb Sb In Ga Sb Sb In Ga Sb Sb In Ga Sb Sb In Ga Sb Sb In Ga Sb Sb In Ga Sb Sb In Ga Sb Sb In Ga Sb Cu S S Cu Cu S Cu S S Cu Cu S Cu S S Cu Cu S Cu S S Cu Cu S Cu S S Cu Cu S Cu S S Cu Cu S Cu S S Cu Cu S Cu S S Cu Cu S Cu S S Cu Cu S Cu S S Cu Cu S Cu S S Cu Cu S Cu S S Cu Cu S Cu S S Cu Cu S Cu S S Cu Cu S Cu S S Cu Cu S Cu S S Cu Cu S Cu S S Cu Cu S Cu S S Cu Cu S Cu S S Cu Cu S Cu S S Cu Cu S", "substrate_atoms": 80, "positions_from_the_learned_potential_A": [[1.5, 8.56, 6.54], [2.68, 1.99, 7.39], [2.7, 6.4, 7.45], [1.28, 4.32, 6.69], [4.77, 6.37, 9.07], [0.08, 8.69, 9.02], [0.04, 4.2, 9.07], [4.76, 2.04, 9.23], [1.57, 4.15, 11.28], [3.14, 6.47, 11.36], [3.14, 1.99, 11.36], [1.57, 8.79, 11.44], [4.71, 1.94, 13.52], [0.0, 4.26, 13.6], [0.0, 8.74, 13.6], [4.71, 6.58, 13.68], [1.57, 8.7, 15.76], [3.14, 2.06, 15.84], [3.14, 6.54, 15.84], [1.57, 4.38, 15.92], [4.71, 6.5, 18.0], [0.0, 8.82, 18.08], [0.0, 4.34, 18.08], [4.71, 2.17, 18.16], [1.57, 4.29, 20.24], [3.14, 6.61, 20.32], [3.14, 2.13, 20.32], [1.57, 8.93, 20.4], [4.71, 2.05, 22.49], [6.26, 4.37, 22.54], [6.27, 8.88, 22.57], [4.72, 6.72, 22.61], [1.44, 8.79, 24.81], [3.25, 2.17, 24.91], [3.07, 6.7, 24.7], [1.64, 4.47, 24.77], [4.47, 6.55, 26.91], [6.22, 17.82, 27.03], [6.28, 4.64, 26.82], [4.89, 2.35, 27.17], [1.5, 17.52, 6.54], [2.68, 10.96, 7.39], [2.7, 15.37, 7.45], [1.28, 13.28, 6.69], [4.77, 15.33, 9.07], [0.08, 17.65, 9.02], [0.04, 13.16, 9.07], [4.76, 11.01, 9.23], [1.57, 13.11, 11.28], [3.14, 15.43, 11.36], [3.14, 10.95, 11.36], [1.57, 17.75, 11.44], [4.71, 10.91, 13.52], [0.0, 13.23, 13.6], [0.0, 17.71, 13.6], [4.71, 15.54, 13.68], [1.57, 17.66, 15.76], [3.14, 11.02, 15.84], [3.14, 15.5, 15.84], [1.57, 13.34, 15.92], [4.71, 15.46, 18.0], [0.0, 17.78, 18.08], [0.0, 13.3, 18.08], [4.71, 11.14, 18.16], [1.57, 13.26, 20.24], [3.14, 15.57, 20.32], [3.14, 11.09, 20.32], [1.57, 17.89, 20.4], [4.7, 11.03, 22.46], [6.27, 13.36, 22.54], [0.06, 17.84, 22.61], [4.74, 15.7, 22.62], [1.66, 17.78, 24.79], [3.05, 11.07, 24.72], [3.24, 15.63, 24.83], [1.65, 13.49, 24.77], [4.67, 15.49, 27.06], [6.07, 8.88, 27.19], [0.0, 13.33, 26.81], [4.61, 11.31, 27.0], [1.17, 8.99, 43.86], [5.37, 8.99, 43.51], [5.38, 8.99, 41.33], [0.15, 10.79, 40.56], [1.22, 9.01, 38.26], [0.16, 10.8, 38.25], [0.17, 10.79, 35.93], [5.4, 9.0, 35.15], [5.42, 8.99, 33.07], [1.18, 8.99, 32.15], [0.27, 10.96, 29.46], [1.23, 9.02, 29.81], [1.17, 12.57, 43.86], [5.37, 12.57, 43.51], [5.38, 12.58, 41.33], [0.15, 14.37, 40.56], [1.22, 12.6, 38.26], [0.16, 14.39, 38.25], [0.17, 14.38, 35.93], [5.4, 12.59, 35.15], [5.36, 12.6, 33.07], [1.19, 12.61, 32.6], [0.18, 14.29, 29.77], [1.29, 12.73, 28.69], [4.31, 10.78, 43.86], [2.23, 10.78, 43.51], [2.23, 10.79, 41.33], [3.3, 12.58, 40.56], [4.37, 10.8, 38.26], [3.31, 12.6, 38.25], [3.32, 12.59, 35.93], [2.26, 10.79, 35.15], [2.24, 10.76, 33.03], [4.34, 10.78, 32.37], [3.44, 12.4, 29.06], [4.49, 10.83, 30.17], [1.17, 16.16, 43.86], [5.37, 16.16, 43.51], [5.38, 16.16, 41.33], [0.15, 0.03, 40.56], [1.22, 16.18, 38.26], [0.16, 0.05, 38.25], [0.17, 0.04, 35.93], [5.4, 16.17, 35.15], [5.41, 16.18, 33.06], [1.18, 16.21, 32.18], [0.24, 0.05, 29.82], [1.35, 16.11, 29.93], [4.31, 14.36, 43.86], [2.23, 14.36, 43.51], [2.23, 14.37, 41.33], [3.3, 16.16, 40.56], [4.37, 14.39, 38.26], [3.31, 16.18, 38.25], [3.32, 16.17, 35.93], [2.26, 14.38, 35.15], [2.26, 14.44, 33.05], [4.34, 14.41, 32.3], [3.48, 16.02, 29.32], [4.33, 14.16, 30.12], [1.17, 1.82, 43.86], [5.37, 1.82, 43.51], [5.38, 1.82, 41.33], [0.15, 3.62, 40.56], [1.22, 1.84, 38.26], [0.16, 3.63, 38.25], [0.17, 3.62, 35.93], [5.4, 1.83, 35.15], [5.42, 1.81, 33.06], [1.19, 1.79, 32.2], [0.16, 3.68, 29.8], [1.39, 1.89, 29.97], [4.31, 0.02, 43.86], [2.23, 0.02, 43.51], [2.23, 0.03, 41.33], [3.3, 1.82, 40.56], [4.37, 0.05, 38.26], [3.31, 1.84, 38.25], [3.32, 1.83, 35.93], [2.26, 0.04, 35.15], [2.28, 0.03, 33.06], [4.35, 0.04, 32.23], [3.53, 1.96, 29.35], [4.35, 0.01, 29.99], [1.17, 5.4, 43.86], [5.37, 5.4, 43.51], [5.38, 5.41, 41.33], [0.15, 7.2, 40.56], [1.22, 5.43, 38.26], [0.16, 7.22, 38.25], [0.17, 7.21, 35.93], [5.4, 5.42, 35.15], [5.36, 5.4, 33.07], [1.19, 5.38, 32.61], [0.26, 7.09, 29.46], [1.23, 5.28, 28.72], [4.31, 3.61, 43.86], [2.23, 3.61, 43.51], [2.23, 3.62, 41.33], [3.3, 5.41, 40.56], [4.37, 3.63, 38.26], [3.31, 5.43, 38.25], [3.32, 5.42, 35.93], [2.26, 3.62, 35.15], [2.27, 3.55, 33.05], [4.35, 3.59, 32.29], [3.38, 5.6, 29.05], [4.31, 3.86, 30.11], [4.31, 7.19, 43.86], [2.23, 7.19, 43.51], [2.23, 7.2, 41.33], [3.3, 8.99, 40.56], [4.37, 7.22, 38.26], [3.31, 9.01, 38.25], [3.32, 9.0, 35.93], [2.26, 7.21, 35.15], [2.25, 7.23, 33.03], [4.34, 7.21, 32.34], [3.39, 9.0, 29.84], [4.46, 7.17, 30.15]], "relaxed_positions_A": [[1.5, 8.56, 6.54], [2.68, 1.99, 7.39], [2.7, 6.4, 7.45], [1.28, 4.32, 6.69], [4.77, 6.37, 9.07], [0.08, 8.69, 9.02], [0.04, 4.2, 9.07], [4.76, 2.04, 9.23], [1.57, 4.15, 11.28], [3.14, 6.47, 11.36], [3.14, 1.99, 11.36], [1.57, 8.79, 11.44], [4.71, 1.94, 13.52], [0.0, 4.26, 13.6], [0.0, 8.74, 13.6], [4.71, 6.58, 13.68], [1.57, 8.7, 15.76], [3.14, 2.06, 15.84], [3.14, 6.54, 15.84], [1.57, 4.38, 15.92], [4.71, 6.5, 18.0], [0.0, 8.82, 18.08], [0.0, 4.34, 18.08], [4.71, 2.17, 18.16], [1.57, 4.29, 20.24], [3.14, 6.61, 20.32], [3.14, 2.13, 20.32], [1.57, 8.93, 20.4], [4.71, 2.04, 22.48], [6.27, 4.35, 22.54], [6.26, 8.88, 22.55], [4.72, 6.71, 22.6], [1.41, 8.79, 24.81], [3.28, 2.16, 24.9], [3.05, 6.7, 24.66], [1.64, 4.46, 24.79], [4.42, 6.51, 26.88], [6.23, 17.78, 27.0], [6.26, 4.61, 26.84], [4.9, 2.31, 27.19], [1.5, 17.52, 6.54], [2.68, 10.96, 7.39], [2.7, 15.37, 7.45], [1.28, 13.28, 6.69], [4.77, 15.33, 9.07], [0.08, 17.65, 9.02], [0.04, 13.16, 9.07], [4.76, 11.01, 9.23], [1.57, 13.11, 11.28], [3.14, 15.43, 11.36], [3.14, 10.95, 11.36], [1.57, 17.75, 11.44], [4.71, 10.91, 13.52], [0.0, 13.23, 13.6], [0.0, 17.71, 13.6], [4.71, 15.54, 13.68], [1.57, 17.66, 15.76], [3.14, 11.02, 15.84], [3.14, 15.5, 15.84], [1.57, 13.34, 15.92], [4.71, 15.46, 18.0], [0.0, 17.78, 18.08], [0.0, 13.3, 18.08], [4.71, 11.14, 18.16], [1.57, 13.26, 20.24], [3.14, 15.57, 20.32], [3.14, 11.09, 20.32], [1.57, 17.89, 20.4], [4.7, 11.02, 22.46], [6.27, 13.35, 22.54], [0.06, 17.85, 22.6], [4.77, 15.7, 22.59], [1.68, 17.77, 24.78], [3.03, 11.06, 24.7], [3.27, 15.63, 24.78], [1.65, 13.49, 24.78], [4.62, 15.51, 27.05], [6.0, 8.85, 27.19], [-0.02, 13.37, 26.82], [4.6, 11.3, 26.98], [1.16, 8.98, 43.92], [5.36, 8.98, 43.57], [5.37, 8.98, 41.39], [0.14, 10.78, 40.62], [1.21, 9.0, 38.32], [0.15, 10.79, 38.32], [0.16, 10.79, 35.99], [5.39, 8.99, 35.22], [5.42, 8.99, 33.12], [1.18, 8.98, 32.2], [0.46, 10.96, 29.57], [1.38, 9.01, 29.92], [1.16, 12.56, 43.92], [5.36, 12.56, 43.57], [5.37, 12.57, 41.39], [0.14, 14.36, 40.62], [1.21, 12.59, 38.32], [0.15, 14.38, 38.32], [0.16, 14.37, 35.99], [5.39, 12.58, 35.22], [5.33, 12.59, 33.14], [1.18, 12.6, 32.68], [0.15, 14.25, 29.8], [1.33, 12.76, 28.69], [4.3, 10.77, 43.92], [2.22, 10.77, 43.57], [2.22, 10.78, 41.39], [3.29, 12.57, 40.62], [4.36, 10.79, 38.32], [3.3, 12.59, 38.32], [3.31, 12.58, 35.99], [2.25, 10.79, 35.22], [2.25, 10.75, 33.1], [4.33, 10.77, 32.4], [3.48, 12.37, 29.07], [4.66, 10.9, 30.24], [1.16, 16.15, 43.92], [5.36, 16.15, 43.57], [5.37, 16.15, 41.39], [0.14, 0.02, 40.62], [1.21, 16.17, 38.32], [0.15, 0.04, 38.32], [0.16, 0.03, 35.99], [5.39, 16.16, 35.22], [5.39, 16.18, 33.12], [1.17, 16.2, 32.23], [0.25, 0.04, 29.87], [1.32, 16.08, 29.99], [4.3, 14.35, 43.92], [2.22, 14.35, 43.57], [2.22, 14.36, 41.39], [3.29, 16.15, 40.62], [4.36, 14.38, 38.32], [3.3, 16.17, 38.32], [3.31, 16.16, 35.99], [2.25, 14.37, 35.22], [2.25, 14.44, 33.11], [4.33, 14.39, 32.36], [3.45, 16.01, 29.33], [4.31, 14.15, 30.19], [1.16, 1.81, 43.92], [5.36, 1.81, 43.57], [5.37, 1.82, 41.39], [0.14, 3.61, 40.62], [1.21, 1.83, 38.32], [0.15, 3.62, 38.32], [0.16, 3.62, 35.99], [5.39, 1.82, 35.22], [5.39, 1.81, 33.12], [1.17, 1.79, 32.25], [0.13, 3.71, 29.82], [1.36, 1.91, 30.03], [4.3, 0.02, 43.92], [2.22, 0.01, 43.57], [2.22, 0.02, 41.39], [3.29, 1.81, 40.62], [4.36, 0.04, 38.32], [3.3, 1.83, 38.32], [3.31, 1.82, 35.99], [2.25, 0.03, 35.22], [2.25, 0.03, 33.12], [4.32, 0.03, 32.28], [3.5, 1.94, 29.38], [4.36, -0.01, 30.04], [1.16, 5.39, 43.92], [5.36, 5.39, 43.57], [5.37, 5.4, 41.39], [0.14, 7.19, 40.62], [1.21, 5.42, 38.32], [0.15, 7.21, 38.32], [0.16, 7.2, 35.99], [5.39, 5.41, 35.22], [5.33, 5.4, 33.13], [1.18, 5.39, 32.7], [0.33, 7.15, 29.5], [1.22, 5.3, 28.73], [4.3, 3.6, 43.92], [2.22, 3.6, 43.57], [2.22, 3.61, 41.39], [3.29, 5.4, 40.62], [4.36, 3.63, 38.32], [3.3, 5.42, 38.32], [3.31, 5.41, 35.99], [2.25, 3.62, 35.22], [2.25, 3.55, 33.12], [4.33, 3.59, 32.34], [3.38, 5.62, 29.07], [4.27, 3.87, 30.16], [4.3, 7.18, 43.92], [2.22, 7.18, 43.57], [2.22, 7.19, 41.39], [3.29, 8.98, 40.62], [4.36, 7.21, 38.32], [3.3, 9.0, 38.32], [3.31, 8.99, 35.99], [2.25, 7.2, 35.22], [2.26, 7.23, 33.1], [4.34, 7.22, 32.36], [3.57, 9.08, 29.89], [4.52, 7.15, 30.17]], "largest_force_eV_per_A": 0.061}, "notes_on_the_results": {"warnings": ["Spin–orbit coupling may close or invert InGaSb₂'s gap, so its edges may be out by a few tenths of an eV.", "The Fermi level has reached r²SCAN's own valence band, whose carriers hold it back, so the barriers are less sure. The edges are read just behind the relaxed atoms.", "The joined cell has rearranged, moving an atom of S in CuS by 1.4 Å, and another search could end elsewhere.", "Alone, the slab of CuS has rearranged, moving an atom of S by 1.8 Å. Its bare levels are that slab's, and the work is measured against it.", "The comparison with measurements ranked the pairs of endings by their works of separation less the learned potential's costs of cutting their faces, and wasn't repeated with this ranking.", "The comparison with measurements had no search of the whole zone, and took every spin–orbit shift from r²SCAN, so it doesn't test how the edges of InGaSb₂ are found here."], "why_null": "Values of electron_barrier_eV, hole_barrier_eV, interface_dipole_eV and other_endings that aren't known to be sound are left out."}, "run_times": ["structure search with the learned potential PET-MAD and D3 (200 atoms): 632 s on 16 vCPUs (AMD EPYC).", "r²SCAN+rVV10 potentials and edges of a bulk crystal in our DFT code (4 atoms): 4 s on 16 vCPUs (AMD EPYC).", "HSE06 band edges of a bulk crystal in our DFT code (4 atoms): 6 s on 16 vCPUs (AMD EPYC).", "r²SCAN+rVV10 relaxation of a slab in our DFT code, 5 runs (80 to 200 atoms): 171 to 1,786 s each on 16 vCPUs (AMD EPYC, Intel Xeon).", "r²SCAN+rVV10 single point of a slab in our DFT code, 2 runs (200 atoms): 293 to 343 s each on 60 vCPUs (AMD EPYC).", "r²SCAN+rVV10 single point of a slab in our DFT code, 3 runs (80 to 120 atoms): 148 to 196 s each on 16 vCPUs (AMD EPYC, Intel Xeon).", "r²SCAN+rVV10 single points of two or three slabs that differ in their far faces, for the ranking, in our DFT code (12 to 24 atoms): 167 s on 16 vCPUs (Intel Xeon).", "HSE06 band edges of InGaSb₂, at listed points and over the zone, in our DFT code (4 atoms): 8 s on 16 vCPUs (AMD EPYC).", "HSE06 band edges of InGaSb₂ over the zone, without and with spin–orbit coupling, each started from r²SCAN, in our DFT code (4 atoms): 70 s on 16 vCPUs (Intel Xeon)."]}